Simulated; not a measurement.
{"formula": "Ba5Pt2AlO11", "space_group": "Pnma", "property": "Bader charges", "method": {"name": "r²SCAN, with Bader's analysis of the density", "program": "our DFT code", "known_error": "In our tests on over 100 crystals, our DFT code's and VASP's mean charges of an element differed by 0.01 e in the median, and by about 0.3 e at most, in perchlorates, where our DFT code's match a calculation with all the electrons."}, "notes": ["Sites are numbered by element in the order of the structure's list, and are given only where an element's atoms differ by 0.05 e or more.", "A Bader charge is not an oxidation state: in a salt it's usually smaller, and in an alloy it also counts how the atoms share the space.", "Our own script averages the atoms' charges, and gives any maximum of the density on a bond between two like atoms of a non-metal or metalloid to those atoms.", "Electrons between the atoms, as in an electride, count as an atom's unless the density has a maximum there.", "The values leave out spin–orbit coupling.", "The remaining notes are on the crystal's structure and ground state.", "Without a U, r²SCAN can turn an insulating oxide or halide with moments into a metal.", "r²SCAN can give a metal moments that are too large, or that the real one lacks, and can choose the wrong order."], "caution": "The crystal's structure or ground state is in some doubt; see the notes after the results.", "values": {"mean_charges_e": {"Ba": 1.59, "Pt": 1.6, "Al": 2.54, "O": -1.25}, "charges_of_unlike_sites_e": {"O1": -1.13, "O2": -1.59, "O3": -1.59, "O4": -1.17, "O5": -1.07, "O6": -1.06, "O7": -1.11, "O8": -1.41}, "mean_basin_volumes_Å3": {"Ba": 23.5, "Pt": 11.8, "Al": 3.4, "O": 14.4}}, "structure": {"cell": {"a": 18.922, "b": 5.764, "c": 11.131}, "sites": [["Ba", "4c", 0.0281, 0.25, 0.1034], ["Ba", "4c", 0.0693, 0.25, 0.4748], ["Ba", "4c", 0.2471, 0.25, 0.8806], ["Ba", "4c", 0.326, 0.25, 0.5524], ["Ba", "4c", 0.3621, 0.25, 0.1957], ["Pt", "4c", 0.067, 0.25, 0.7952], ["Pt", "4c", 0.4323, 0.25, 0.7979], ["Al", "4c", 0.1906, 0.25, 0.2458], ["O", "4c", 0.1512, 0.25, 0.6904], ["O", "4c", 0.2302, 0.25, 0.1048], ["O", "4c", 0.251, 0.25, 0.3626], ["O", "4c", 0.4056, 0.25, 0.9702], ["O", "4c", 0.4701, 0.25, 0.6239], ["O", "8d", 0.0123, 0.0231, 0.6827], ["O", "8d", 0.102, 0.0143, 0.9057], ["O", "8d", 0.1386, 0.5012, 0.2587]], "relaxed_in": "r²SCAN", "starting_structure": "a guess, made by putting other elements into another crystal's structure, and relaxing or resizing it with learned potentials"}, "ground_state": {"method": "r²SCAN", "program": "our DFT code", "energy_above_hull_meV_per_atom": 0, "magnetic_order": "ferromagnetic", "kind_of_order_is_decided_in_this_method": false}, "notes_on_the_results": {"notes": ["The remaining notes are on the crystal's structure and ground state.", "The magnetic order is undecided, since the lowest states are too close to rank with confidence.", "The ground state's Fermi level lies about 0.1 eV below a gap of about 2.4 eV, with 4 holes between them for every 76 atoms.", "Spin–orbit coupling takes the ground state's largest spin moment from 0.24 to 0.07 μB."]}, "run_times": {"this_property": ["Our DFT code, r²SCAN single point with Bader charges (76 atoms, 72 k-points, spin-polarised): 11 min on 16 vCPUs (Intel Xeon)."]}}